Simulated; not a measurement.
{"series": "Ordered monolayers: R = 11-aminoundecyl; bare rutile SnO₂(110); 2.33 molecules per nm²", "what_changes": "the head", "about": "These values are gathered from the members' own records, and the series may have further members that aren't given here. A pair of members is compared in the methods that have both. The methods disagree on it if two put it in opposite orders, each by more than any stated margin, and it's otherwise too close to tell if one is within that margin. Signs are counted likewise. A percentage is null where the mean size is within the margin. Agreement between methods doesn't show that they're right.", "quantities": [{"quantity": "the energy of the equation, per molecule, in eV", "methods_and_checks": ["Plane-wave PAW DFT in VASP 6.6.1, at 0 K with no vibrations. rev-vdW-DF2 relaxed the structures, and r²SCAN+rVV10, optB88-vdW and BEEF-vdW are single points on those. These calculations missed our marks against measured monolayers, as their changes of work function are off by 69 to 87%, mostly too negative, and their energies are unchecked. A second, harder search of 55 random layers found a packing over 0.1 eV lower for 3 of them, by up to 0.3 eV (16%). It moved their changes of work function, which depend strongly on the packing, by about 0.14 eV (12%) on average, and by up to 1.6 eV."], "members": [{"member": "R–COOH → RCOO* + H*", "rev-vdW-DF2": -3.39, "r²SCAN+rVV10": -3.81, "optB88-vdW": -3.87, "BEEF-vdW": -2.98}, {"member": "R–PO(OH)₂ → RPO₃H* + H*", "note": "Protons moved as it relaxed. In each cell the molecules have given 2 to the face, where by the equation they give 1. The values are of the relaxed structure. The layer closes the slab's gap, so electrons pass between the molecules and the slab. These functionals' gaps are too small, so the change of work function may be far off: for a thiol on SnO₂ that transfer made about 1 eV (40%) of it.", "rev-vdW-DF2": -4.53, "r²SCAN+rVV10": -5.11, "optB88-vdW": -5.02, "BEEF-vdW": -3.84}, {"member": "R–SH → RS* + H*", "rev-vdW-DF2": -2.89, "r²SCAN+rVV10": -3.14, "optB88-vdW": -3.32, "BEEF-vdW": -2.34}], "agreement": {"margin": 0.1, "all methods": {"on_each_member's_sign": {"agree": 3, "disagree": 0}, "on_each_pair's_order": {"agree": 3, "disagree": 0}}, "r²SCAN+rVV10 against rev-vdW-DF2": {"on_each_member's_sign": {"agree": 3, "disagree": 0}, "on_each_pair's_order": {"agree": 3, "disagree": 0}, "mean_difference": -0.417, "mean_absolute_difference_as_percent_of_the_mean_size": 11.6, "mean_absolute_difference_in_changes_between_members_as_percent_of_their_mean_size": 20.1}, "optB88-vdW against rev-vdW-DF2": {"on_each_member's_sign": {"agree": 3, "disagree": 0}, "on_each_pair's_order": {"agree": 3, "disagree": 0}, "mean_difference": -0.467, "mean_absolute_difference_as_percent_of_the_mean_size": 13.0, "mean_absolute_difference_in_changes_between_members_as_percent_of_their_mean_size": 3.7}, "BEEF-vdW against rev-vdW-DF2": {"on_each_member's_sign": {"agree": 3, "disagree": 0}, "on_each_pair's_order": {"agree": 3, "disagree": 0}, "mean_difference": 0.55, "mean_absolute_difference_as_percent_of_the_mean_size": 15.3, "mean_absolute_difference_in_changes_between_members_as_percent_of_their_mean_size": 17.1}}}, {"quantity": "the change of work function, in eV"}]}